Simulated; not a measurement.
{"title": "Ordered monolayers of R–SH (R = phenyl) on bare Mo(110)", "method": "Plane-wave PAW DFT in VASP 6.6.1, at 0 K with no vibrations. rev-vdW-DF2 relaxed the structures, and r²SCAN+rVV10, optB88-vdW and BEEF-vdW are single points on those. The three vdW-DFs use VASP's recommended PAW datasets at 500 eV, and r²SCAN+rVV10 harder ones at 600 eV. The single points have real-space projectors, a dipole correction and on a metal a finer mesh of k-points than the relaxations. Smearing is Gaussian, of 0.15 eV on a metal and otherwise 0.03, and energies are extrapolated to none. At each density, rigid molecules with extended chains were packed from random starts, the learned potential PET-MAD-S with D3 relaxed and varied the best of those, and DFT relaxed the lowest few. The free molecule is the lowest of up to four conformers, with its chain extended. Further searches started with a ring lying flat on the face, and at each density also with an upright molecule beside it. That one had to stay bound to the face.", "known_errors": "This kind of calculation missed our marks against measured monolayers, each of which was compared at its measured density, or else at the one with the lowest energy per molecule. For 33 layers the change of work function was off by 0.5 to 0.6 eV (69 to 87%, by the functional), mostly too negative, which is about as poor as guessing one value. Only 8 of those were measured from a clean face, and there rev-vdW-DF2 was off by 0.4 eV (56%). The tilts of 22 were off by 23° (109%), mostly too large. The thicknesses of 13 were off by 18%, and the densities of 18 by 19%, both mostly too small. The energies are unchecked. A second, harder search of 55 random layers found a packing over 0.1 eV lower for 3 of them, by up to 0.3 eV (16%). It moved their changes of work function, which depend strongly on the packing, by about 0.14 eV (12%) on average, and by up to 1.6 eV. Finer k-points moved 16 layers' energies by at most 0.02 eV (0.3% on average). The layer is a perfect crystal with at most three molecules in its cell, on a flat face. So small a cell can space the heads unevenly, which overstates a layer's crowding. A real layer has disordered chains, domains and pinholes, and may rebuild the face, as thiolates do on Cu, Ag and Au by binding adatoms. The search started from the stated form of the head, with acidic protons free to move, so another form may be lower. No barrier to forming the layer, or to its falling apart, was calculated. The energies leave out the entropy that a gas loses on binding, and any solvent, so they don't by themselves say which density forms. ", "face": {"name": "bare Mo(110)", "made": "The slab was cut from the bulk crystal, with 4 atomic layers. The lowest 2 are held at the bulk's places. It keeps the lattice constants of r²SCAN+rVV10, and was relaxed again in each layer's own cell."}, "molecule": {"formula": "C₆H₆S", "smiles": "Sc1ccccc1", "R": "phenyl"}, "equation": "R–SH → RS* + ½ H₂", "notation": "* marks what is on the face, and a negative energy is downhill from the clean face and the gas. A tilt is from the face's normal, and the thickness runs from the clean face's highest atom to each molecule's highest, both other than H, and is averaged over the cell's molecules. The change of work function is that of the vacuum level over the face, against that under the slab.", "layers": [{"molecules_per_nm²": 4.77, "area_per_molecule_Å²": 21.0, "molecules_in_the_cell": 2, "k_points": "5×8", "energy_of_the_equation_per_molecule_eV": {"rev-vdW-DF2": -2.79, "r²SCAN+rVV10": -2.96, "optB88-vdW": -2.86, "BEEF-vdW": -2.37}, "energy_per_area_in_rev-vdW-DF2_eV_per_nm²": -13.3, "change_of_work_function_eV": {"rev-vdW-DF2": -1.74, "r²SCAN+rVV10": -1.8, "optB88-vdW": -1.7, "BEEF-vdW": -1.58}, "work_function_of_the_clean_slab_eV": {"rev-vdW-DF2": 4.84, "r²SCAN+rVV10": 4.76, "optB88-vdW": 4.85, "BEEF-vdW": 4.8}, "tilt_of_each_tail_degrees": [5, 18], "thickness_Å": 6.3, "each_molecule's_bonds_to_the_face_Å": ["S–Mo 2.43, S–Mo 2.44, S–Mo 2.45", "S–Mo 2.43, S–Mo 2.48, S–Mo 2.50"], "packings_relaxed_with_the_potential": 73, "DFT's_other_packings_above_it_eV_per_molecule": [0.04, 0.05]}, {"molecules_per_nm²": 4.09, "area_per_molecule_Å²": 24.5, "molecules_in_the_cell": 2, "k_points": "4×9", "energy_of_the_equation_per_molecule_eV": {"rev-vdW-DF2": -2.82, "r²SCAN+rVV10": -3.0, "optB88-vdW": -2.78, "BEEF-vdW": -2.14}, "energy_per_area_in_rev-vdW-DF2_eV_per_nm²": -11.5, "change_of_work_function_eV": {"rev-vdW-DF2": -1.6, "r²SCAN+rVV10": -1.69, "optB88-vdW": -1.55, "BEEF-vdW": -1.42}, "work_function_of_the_clean_slab_eV": {"rev-vdW-DF2": 4.84, "r²SCAN+rVV10": 4.77, "optB88-vdW": 4.85, "BEEF-vdW": 4.8}, "tilt_of_each_tail_degrees": [66, 18], "thickness_Å": 5.1, "each_molecule's_bonds_to_the_face_Å": ["C–Mo 2.27, C–Mo 2.32, S–Mo 2.40, C–Mo 2.42, C–Mo 2.44, S–Mo 2.59, C–Mo 2.65, S–Mo 2.67", "S–Mo 2.44, S–Mo 2.48, S–Mo 2.48"], "packings_relaxed_with_the_potential": 71, "DFT's_other_packings_above_it_eV_per_molecule": [0.07, 0.1, 0.12], "doubts": ["Some of these results are doubtful; see the notes after them."], "notes_on_the_results": {"doubts": ["A ring has leant over, and binds the metal through its own carbons, so its values are unlike an upright layer's, which in BEEF-vdW is often the lower."]}}, {"molecules_per_nm²": 3.58, "area_per_molecule_Å²": 28.0, "molecules_in_the_cell": 2, "k_points": "5×7", "energy_of_the_equation_per_molecule_eV": {"rev-vdW-DF2": -3.37, "r²SCAN+rVV10": -3.57, "optB88-vdW": -3.23, "BEEF-vdW": -2.57}, "energy_per_area_in_rev-vdW-DF2_eV_per_nm²": -12.0, "change_of_work_function_eV": {"rev-vdW-DF2": -1.58, "r²SCAN+rVV10": -1.64, "optB88-vdW": -1.54, "BEEF-vdW": -1.41}, "work_function_of_the_clean_slab_eV": {"rev-vdW-DF2": 4.85, "r²SCAN+rVV10": 4.77, "optB88-vdW": 4.86, "BEEF-vdW": 4.8}, "tilt_of_each_tail_degrees": [93, 11], "thickness_Å": 4.3, "each_molecule's_bonds_to_the_face_Å": ["C–Mo 2.19, C–Mo 2.24, C–Mo 2.25, C–Mo 2.47, S–Mo 2.49, S–Mo 2.52, S–Mo 2.53, C–Mo 2.53, C–Mo 2.53, C–Mo 2.57, C–Mo 2.68, C–Mo 2.74, C–Mo 2.75", "S–Mo 2.39, S–Mo 2.43, S–Mo 2.44"], "packings_relaxed_with_the_potential": 57, "doubts": ["Some of these results are doubtful; see the notes after them."], "notes_on_the_results": {"doubts": ["A ring has leant over, and binds the metal through its own carbons, so its values are unlike an upright layer's, which in BEEF-vdW is often the lower."]}}], "between_the_densities": {"molecules_per_nm²_with_the_lowest_energy_per_molecule": {"rev-vdW-DF2": 3.58, "r²SCAN+rVV10": 3.58, "optB88-vdW": 3.58, "BEEF-vdW": 3.58}, "one_density_is_within_0.05_eV_of_the_lowest_in_every_method": true, "energy_of_each_added_molecule_eV": {"from 3.58 to 4.09 per nm²": {"rev-vdW-DF2": 1.0, "r²SCAN+rVV10": 1.0, "optB88-vdW": 0.4, "BEEF-vdW": 0.9}, "from 4.09 to 4.77 per nm²": {"rev-vdW-DF2": -2.6, "r²SCAN+rVV10": -2.8, "optB88-vdW": -3.4, "BEEF-vdW": -3.8}}, "note": "An added molecule's energy is a small difference between two layers, which magnifies their errors several times."}, "structure_of_one_layer": {"molecules_per_nm²": 4.77, "cell_Å": [[0.0, 7.701, 0.0], [-5.446, 0.0, 0.0], [0.0, 0.0, 30.0]], "atoms_Å": ["Mo -1.82 1.28 1.00 held", "Mo -0.91 2.57 3.22 held", "Mo 0.01 3.85 5.46", "Mo -4.51 5.09 7.63", "Mo -2.72 3.85 1.00 held", "Mo -1.82 5.13 3.22 held", "Mo -0.91 6.41 5.45", "Mo -0.02 0.05 7.65", "Mo -3.63 6.42 1.00 held", "Mo -2.72 0.00 3.22 held", "Mo -1.83 1.27 5.43", "Mo -0.96 2.59 7.62", "Mo -4.54 1.28 1.00 held", "Mo -3.63 2.57 3.22 held", "Mo -2.72 3.87 5.45", "Mo -1.88 5.18 7.68", "Mo 0.00 3.85 1.00 held", "Mo -4.54 5.13 3.22 held", "Mo -3.62 6.43 5.45", "Mo -2.66 -0.04 7.65", "Mo -0.91 6.42 1.00 held", "Mo 0.00 0.00 3.22 held", "Mo -4.55 1.29 5.48", "Mo -3.59 2.54 7.66", "S -0.46 4.18 9.40", "C -0.55 4.14 11.19", "C 0.51 4.68 11.94", "C 0.49 4.55 13.33", "C -0.57 3.90 13.96", "C -1.63 3.38 13.20", "C -1.62 3.49 11.81", "H 1.34 5.18 11.43", "H 1.31 4.97 13.91", "H -0.58 3.80 15.05", "H -2.46 2.86 13.69", "H -2.43 3.07 11.21", "S -4.00 0.86 9.47", "C -3.57 0.47 11.17", "C -4.43 0.90 12.19", "C -4.13 0.60 13.52", "C -2.97 -0.12 13.83", "C -2.12 -0.55 12.81", "C -2.41 -0.26 11.47", "H -5.34 1.46 11.94", "H -4.80 0.94 14.31", "H -2.73 -0.35 14.87", "H -1.21 -1.11 13.04", "H -1.75 -0.59 10.66"]}, "run_times": ["rev-vdW-DF2 relaxation of a molecule in VASP, with the learned potential PET-MAD-S choosing the steps (13 atoms): 258 s on 32 vCPUs (AMD EPYC).", "single points of a molecule in VASP, in rev-vdW-DF2, optB88-vdW, BEEF-vdW (13 atoms): 193 s on 32 vCPUs (AMD EPYC).", "single points of a molecule in VASP, in r²SCAN+rVV10 (13 atoms): 223 s on 32 vCPUs (AMD EPYC).", "rev-vdW-DF2 relaxation of a molecule in VASP, with the learned potential PET-MAD-S choosing the steps (2 atoms): 160 s on 8 vCPUs (AMD EPYC).", "single points of a molecule in VASP, in rev-vdW-DF2, optB88-vdW, BEEF-vdW (2 atoms): 206 s on 8 vCPUs (AMD EPYC).", "single points of a molecule in VASP, in r²SCAN+rVV10 (2 atoms): 183 s on 8 vCPUs (AMD EPYC).", "search over packings with the learned potential PET-MAD-S and D3, 5 runs (48 to 56 atoms): 193 to 284 s each on 32 vCPUs (AMD EPYC, Intel Xeon).", "rev-vdW-DF2 relaxation in VASP, with the learned potential PET-MAD-S choosing the steps, 17 runs (16 to 48 atoms): 811 to 4,977 s each on 16 vCPUs (AMD EPYC, Intel Xeon).", "single points in VASP, in rev-vdW-DF2, optB88-vdW, BEEF-vdW, 9 runs (24 to 48 atoms): 1,991 to 4,872 s each on 16 vCPUs (AMD EPYC, Intel Xeon).", "single points in VASP, in r²SCAN+rVV10, 6 runs (24 to 56 atoms): 2,876 to 5,246 s each on 32 vCPUs (AMD EPYC, Intel Xeon).", "single points in VASP, in rev-vdW-DF2, with spin (48 atoms): 1,118 s on 16 vCPUs (AMD EPYC).", "rev-vdW-DF2 relaxation in VASP, with the learned potential PET-MAD-S choosing the steps, 5 runs (52 to 56 atoms): 1,637 to 3,075 s each on 32 vCPUs (AMD EPYC, Intel Xeon).", "single points in VASP, in rev-vdW-DF2, optB88-vdW, BEEF-vdW, 3 runs (52 to 56 atoms): 1,734 to 2,854 s each on 32 vCPUs (AMD EPYC, Intel Xeon).", "single points in VASP, in rev-vdW-DF2, with spin, 2 runs (52 to 56 atoms): 533 to 840 s each on 32 vCPUs (AMD EPYC, Intel Xeon).", "search over packings with the learned potential PET-MAD-S and D3, 2 runs (28 atoms): 99 to 168 s each on 16 vCPUs (AMD EPYC)."]}